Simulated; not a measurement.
{"film": "amorphous In–Ga–Zn oxide (In:Ga:Zn = 3:2:1)", "defect": "one H in an oxygen vacancy", "series": "Single H atoms in oxygen vacancies in amorphous In–Ga–Zn oxide (In:Ga:Zn = 3:2:1), from site to site", "method": "Plane-wave PAW DFT in our DFT code, at the one k-point (¼, ¼, ¼) and at the film's own fixed lattice. r²SCAN found the structures, with the middle of a smooth cutoff at 330 eV in the searches and then at 540 eV. HSE06, DD-PBE0 and HISS are single points at those structures, at 510 eV. DD-PBE0 has 1/ε∞ = 0.267 of exact exchange, by the film's calculated ε∞, and HISS is a double range-separated hybrid. An even number of electrons was relaxed without spin, and then tested for a lower magnetic state in r²SCAN, but in the hybrids only at saddles with a narrow gap. \"HSE06, relaxed\" is no single point, but has each structure converged again in HSE06. At each charge DFT relaxed starting structures about the site, and for a full shell that stayed there a learned potential proposed more. The lowest form at the site was taken, which needn't be the lowest in the cell. Where hops were searched, it then settled, step by step, into any lower minimum that it reaches with its electrons kept, either over less than 0.2 eV or, if that minimum is no hop away, by a way no higher than its lowest hop. Values are for the settled form unless they say otherwise. Only forms with the H on metal were searched, and a hydroxyl beside trapped electrons may lie lower. Further electrons count as the defect's if a metal within 4.2 Å of the H has a good share of them, so their trap may be a new bond beside it. Some starts at −1 moved metals or an O by 1 to 3 Å to make room for one, and how fast such a form arises is unknown. The learned potential followed up only the first round of those starts, and only where that gave a new or lower form. A hop moves an O or H by over 1.5 Å to another site, or changes what an H is bonded to. It keeps any trapped electrons at every minimum and saddle on its way, and in r²SCAN has a barrier back of at least 0.15 eV. Its barrier is r²SCAN's highest saddle over the start, with no zero-point energy or correction for images. Where it has several, those within 0.1 eV of that one were tested too, and some lower ones, as where its prefactor is large. Its rate adds the waiting time over any of them that lengthens the wait by a quarter or more in some method. An untested one may still be the slowest. A rate is along that one way, and counts no time in any minimum but the start. A hop's end may fall further. A single hop may be undone, so these aren't the activation energies of diffusion. Climbing-image nudged elastic bands (NEBs) ran towards the likeliest neighbouring minima. A saddle was sought at each hump, and any that converged was relaxed down both sides, until saddles, or NEBs with no hump, joined the two ends, or a few rounds had run. The lowest hops found are given, with each sort of end in turn. Rates are from harmonic transition-state theory with quantum modes and no thermal expansion, times Skodje and Truhlar's tunnelling factor for a parabolic barrier. A prefactor is one saddle's rate divided by exp(−barrier/kT), so it includes the zero-point energy, which the barrier leaves out. Every method's rate has r²SCAN's prefactor, in which any other mode within 15 cm⁻¹ of zero counts as 15. The modes are the whole cell's, at the lower cutoff. Structures and charges are r²SCAN's. In, Ga and Zn count as bonded to O within 2.65, 2.35 and 2.5 Å, and to H within 2.45, 2.2 and 2.25. A bond to O is broken or made if it passes that by 0.15 Å on both sides. Coordinates are in Å from the O, the vacant site, the H or the middle of two H.", "film's_making": "The film is modelled by 8 cubic, periodic and stoichiometric cells of 174 atoms, with no surface and no hydrogen of their own. A learned potential cooled each from a melt, at 10 K/ps from 1,900 to 700 K, at no pressure. r²SCAN relaxed the cells to zero pressure, though a cube keeps a shear stress of about 1 GPa, and aged them: it put a vacancy (neutral, and +2) or a proton at each O, or a hydride beside each metal atom, relaxed, undid that and relaxed again, and kept any form that was over 0.04 eV lower with no O–O or metal–metal bond. A wider search can still find lower ones. A sputtered or ALD film isn't made so, and its structure may differ.", "known_errors": "At 34 sites r²SCAN's search was repeated with twice the effort and another seed. Of their 50 lowest barriers, 37 stayed within 0.05 eV. The rest moved by a median of 24%, and three several-fold, mostly as the defect began in another form. At the full cutoff and with opposite finite differences, 12 hops' r²SCAN prefactors moved by 0.08 of a decade (root mean square; 20%), but the harmonic approximation itself wasn't tested. Converged again in cells eight times as large, in r²SCAN at the lower cutoff, 61 barriers moved by 0.10 eV (root mean square; 12% of their mean), and most where the defect rearranges the film widely. Nine more had saddles whose filled level lay over r²SCAN's conduction edge or within 0.3 eV of it, and at least four of those ionised. Even with their electrons kept at the defect, the nine fell by 25% on average (17% in HSE06 at those structures), and two by over 75%. At the same structures, 31 r²SCAN barriers differed in VASP by 0.05 eV (root mean square; 6%). Against the RPA at the same structures, 36 barriers of defects with H were on average 12% lower in r²SCAN, and 7 to 8% in HSE06 and DD-PBE0, while HISS's scattered by 12%. For 24 of bare vacancies, the root mean square difference was 5% in HSE06 and DD-PBE0, 10% in r²SCAN and 14% in HISS.", "lab_check": "We found no measured barrier or rate that is known to be this defect's, so these values are unchecked. Models of films' anneals and transistors' drift that were built on like calculations have missed their tests against measurements.", "cell": {"atoms": "In36 Ga24 Zn12 O102", "side_Å": 13.09, "film's_density_g/cm³": 6.15}, "site": "cell 6, site 108 (InGa2), an O that was chosen at random, apart from its cell's others", "charges": [{"charge": "+1", "start": {"vacant_O_site_in_the_perfect_film": {"its_metals_(and_how_many_O_each_has)": "Ga at 1.85 Å (4 O), Ga at 1.88 Å (4 O), In at 2.20 Å (5 O)", "Bader_charge_e": -1.32, "electron's_potential_energy_over_the_mean_at_O_eV": -0.1}, "hydrogen_is": "H on metal", "hydrogen": [{"nearest_O_Å": 2.358, "its_metals": "Ga at 1.57 Å (3 O), Ga at 2.02 Å (4 O)", "Bader_charge_e": -0.42}]}, "search": "53 relaxations at neighbouring places, 37 NEBs and 45 saddles", "ionising": "It can give electrons to the conduction band, as it becomes a hydroxyl. In r²SCAN the lowest such way found has its top 1.32 eV over the start. That is only an upper bound, and has no rate, since the band lies well over its true edge at this k-point.", "hops": [{"hop": "from H on metal to a hydroxyl", "saddles_on_the_way": 1, "H_moves_Å": [1.76], "film's_change": {"furthest_move": "O by 0.73 Å", "move_over_0.5_Å": "3 O", "bonds_broken": "1 Ga–O", "bonds_made": "2 In–O"}, "saddle": {"its_unstable_mode_moves_most": "H", "hydrogen": [{"nearest_O_Å": 1.378, "next_O_Å": 2.72, "between_those_O_Å": 3.05, "nearest_O's_metals": "Ga at 1.82 Å (4 O), In at 2.09 Å (6 O)", "its_metals": "Ga at 1.88 Å (3 O), Ga at 1.99 Å (3 O)", "Bader_charge_e": -0.06}], "atoms_within_3.5_Å_of_the_moving_H_xyz": "H 0.00 0.00 0.00; O -0.86 0.03 -1.07; Ga 0.72 1.71 0.28; Ga 0.85 -0.95 1.53; In 0.52 -0.61 -2.51; O 1.43 -1.98 -1.20; Ga -2.64 -0.24 -0.78; O -0.66 -0.85 2.59; O -0.03 2.34 1.83; O -2.89 0.25 0.98; O 0.24 2.84 -1.17; O 2.49 2.16 0.20; O 2.53 -0.63 2.23; In -2.05 1.79 2.12; O 1.29 -2.86 1.49; O 2.07 0.81 -2.68", "imaginary_wavenumber_cm⁻¹": 1288}, "end": {"hydrogen_is": "a hydroxyl", "hydrogen": [{"nearest_O_Å": 0.987, "next_O_Å": 2.74, "between_those_O_Å": 2.93, "nearest_O's_metals": "Ga at 1.86 Å (4 O), In at 2.17 Å (6 O)", "Bader_charge_e": 0.51}], "trapped_electrons": {"of_the_highest_filled_level": "Ga with 3 O has 17% (and gains 0.64 e), Ga with 3 O has 15% (and gains 0.51 e)", "closest_of_those_metals": "Ga–Ga at 2.73 Å, against 3.15 in the perfect film"}}, "end_over_the_start_eV": {"r²SCAN": 0.56, "HSE06": 0.59, "DD-PBE0": 0.61, "HISS": 0.8, "HSE06, relaxed": 0.59}, "barrier_eV": {"r²SCAN": 1.15, "HSE06": 1.23, "DD-PBE0": 1.26, "HISS": 1.48, "HSE06, relaxed": 1.23}, "barrier's_range_across_methods": {"eV": 0.33, "percent_of_their_mean": 26}, "repeats": [{"method": "Exact exchange with RPA correlation in our DFT code, on r²SCAN's orbitals, with a screening cutoff of 200 eV and at the same k-point and structures. The program warns of so coarse a mesh, but in one InGaZnO₄ cell a 2×2×2 one moved a level and two barriers by under 0.01 eV (about 1% of a barrier).", "barrier_eV": 1.36}], "zero-point_change_eV": -0.11, "rates": {"100 °C": {"prefactor_THz": 2400.0, "log10_of_the_rate_per_second": {"r²SCAN": -0.2, "HSE06": -1.3, "DD-PBE0": -1.7, "HISS": -4.6, "HSE06, relaxed": -1.3}, "range_in_decades": 4.5, "H's_rate_over_D's": 4.5}, "250 °C": {"prefactor_THz": 640.0, "log10_of_the_rate_per_second": {"r²SCAN": 3.7, "HSE06": 2.9, "DD-PBE0": 2.6, "HISS": 0.5, "HSE06, relaxed": 2.9}, "range_in_decades": 3.2, "H's_rate_over_D's": 2.4}, "400 °C": {"prefactor_THz": 390.0, "log10_of_the_rate_per_second": {"r²SCAN": 6.0, "HSE06": 5.3, "DD-PBE0": 5.1, "HISS": 3.5, "HSE06, relaxed": 5.4}, "range_in_decades": 2.5, "H's_rate_over_D's": 1.9}}}, {"hop": "from H on metal to a hydroxyl", "saddles_on_the_way": 2, "H_moves_Å": [2.05], "film's_change": {"furthest_move": "O by 1.13 Å", "move_over_0.5_Å": "3 O, 2 Ga and 1 In", "bonds_broken": "3 In–O, 2 Ga–O and 1 Zn–O", "bonds_made": "1 In–O and 1 Ga–O"}, "saddle": {"its_unstable_mode_moves_most": "H", "hydrogen": [{"nearest_O_Å": 1.419, "next_O_Å": 2.83, "between_those_O_Å": 2.88, "nearest_O's_metals": "Ga at 1.97 Å (5 O), Zn at 2.14 Å (5 O), In at 2.15 Å (6 O)", "its_metals": "Ga at 1.91 Å (3 O), Ga at 2.16 Å (3 O)", "Bader_charge_e": -0.04}], "atoms_within_3.5_Å_of_the_moving_H_xyz": "H 0.00 0.00 0.00; O 0.22 -1.05 -0.93; Ga -0.19 -0.41 1.86; Ga -0.20 2.10 0.50; In -0.64 0.19 -2.46; O 0.27 -2.27 1.67; Zn -0.49 -2.91 -0.16; O 1.46 -0.08 2.59; Ga 1.96 -1.47 -1.77; O 0.94 1.61 -2.48; O 1.53 2.69 0.40; O -2.32 1.27 -1.75; O -1.80 -0.25 2.72; O 2.98 -1.69 0.03", "imaginary_wavenumber_cm⁻¹": 1328}, "end": {"hydrogen_is": "a hydroxyl", "hydrogen": [{"nearest_O_Å": 0.998, "next_O_Å": 1.56, "between_those_O_Å": 2.53, "nearest_O's_metals": "Ga at 1.90 Å (5 O), In at 2.10 Å (5 O)", "Bader_charge_e": 0.63}], "trapped_electrons": {"of_the_highest_filled_level": "Ga with 3 O has 20% (and gains 0.65 e), Ga with 3 O has 17% (and gains 0.56 e)", "closest_of_those_metals": "Ga–Ga at 2.52 Å, against 3.15 in the perfect film"}}, "end_over_the_start_eV": {"r²SCAN": 0.37, "HSE06": 0.34, "DD-PBE0": 0.35, "HISS": 0.47}, "barrier_eV": {"r²SCAN": 1.3, "HSE06": 1.44, "DD-PBE0": 1.47, "HISS": 1.69, "HSE06, relaxed": 1.43}, "barrier's_range_across_methods": {"eV": 0.39, "percent_of_their_mean": 27}, "zero-point_change_eV": -0.11, "rates": {"100 °C": {"prefactor_THz": 11000.0, "log10_of_the_rate_per_second": {"r²SCAN": -1.5, "HSE06": -3.4, "DD-PBE0": -3.8, "HISS": -6.8, "HSE06, relaxed": -3.2}, "range_in_decades": 5.3, "H's_rate_over_D's": 5.0}, "250 °C": {"prefactor_THz": 2700.0, "log10_of_the_rate_per_second": {"r²SCAN": 2.9, "HSE06": 1.6, "DD-PBE0": 1.3, "HISS": -0.9, "HSE06, relaxed": 1.7}, "range_in_decades": 3.8, "H's_rate_over_D's": 2.5}, "400 °C": {"prefactor_THz": 1600.0, "log10_of_the_rate_per_second": {"r²SCAN": 5.5, "HSE06": 4.5, "DD-PBE0": 4.2, "HISS": 2.6, "HSE06, relaxed": 4.5}, "range_in_decades": 2.9, "H's_rate_over_D's": 2.0}}, "notes": ["At the end, relaxing in HSE06 led to another structure, with a move of 0.6 Å, so that has no value.", "Its prefactor is unusually large, as the modes are much softer at the saddle. The harmonic rate may be too high, or another of its saddles may limit it."]}, {"hop": "H moves among the metals", "saddles_on_the_way": 4, "at_the_highest": "a rearrangement on the way", "H_moves_Å": [3.56], "film's_change": {"furthest_move": "Ga by 1.14 Å", "move_over_0.5_Å": "2 Ga and 3 O", "bonds_broken": "1 In–O and 3 Ga–O", "bonds_made": "3 In–O and 2 Ga–O"}, "saddle": {"its_unstable_mode_moves_most": "H", "hydrogen": [{"nearest_O_Å": 2.24, "its_metals": "Ga at 1.76 Å (4 O), In at 2.12 Å (5 O), In at 2.31 Å (5 O)", "Bader_charge_e": -0.47}], "atoms_within_3.5_Å_of_the_moving_H_xyz": "H 0.00 0.00 0.00; Ga -1.17 1.26 0.37; In -1.06 -1.45 -1.13; O -2.04 -0.53 0.76; In 1.68 1.10 -1.15; O 0.20 2.36 -0.36; O 0.58 -0.36 -2.30; O 2.72 -0.31 0.04; Zn 1.92 -1.85 0.94; O 0.19 -1.81 2.22; O -1.47 1.76 2.16; O -2.54 1.80 -0.80; In -1.12 -0.38 3.20; O -0.80 -3.33 -0.24", "imaginary_wavenumber_cm⁻¹": 89}, "end": {"hydrogen_is": "H on metal", "hydrogen": [{"nearest_O_Å": 2.466, "its_metals": "In at 1.78 Å (4 O), Zn at 1.88 Å (5 O)", "Bader_charge_e": -0.38}]}, "end_over_the_start_eV": {"r²SCAN": 1.4, "HSE06": 1.37, "DD-PBE0": 1.36, "HISS": 1.38, "HSE06, relaxed": 1.35}, "barrier_eV": {"r²SCAN": 1.63, "HSE06": 1.61, "DD-PBE0": 1.61, "HISS": 1.71, "HSE06, relaxed": 1.61}, "barrier's_range_across_methods": {"eV": 0.1, "percent_of_their_mean": 6}, "zero-point_change_eV": 0.0, "other_saddles_that_slow_it": [{"over_r²SCAN's_highest_eV": {"r²SCAN": -0.03, "HSE06": -0.03, "DD-PBE0": -0.03, "HISS": -0.06}, "imaginary_wavenumber_cm⁻¹": 54, "zero-point_change_eV": 0.0, "prefactor_THz": {"100 °C": 5.4, "250 °C": 5.1, "400 °C": 4.9}}], "rates": {"100 °C": {"prefactor_THz": 7.4, "log10_of_the_rate_per_second": {"r²SCAN": -9.3, "HSE06": -9.1, "DD-PBE0": -9.1, "HISS": -10.3, "HSE06, relaxed": -9.1}, "range_in_decades": 1.2, "H's_rate_over_D's": 1.3}, "250 °C": {"prefactor_THz": 7.1, "log10_of_the_rate_per_second": {"r²SCAN": -3.1, "HSE06": -2.9, "DD-PBE0": -2.9, "HISS": -3.7, "HSE06, relaxed": -2.9}, "range_in_decades": 0.8, "H's_rate_over_D's": 1.2}, "400 °C": {"prefactor_THz": 6.8, "log10_of_the_rate_per_second": {"r²SCAN": 0.4, "HSE06": 0.5, "DD-PBE0": 0.5, "HISS": -0.1, "HSE06, relaxed": 0.5}, "range_in_decades": 0.6, "H's_rate_over_D's": 1.1}}, "notes": ["Its rates, and H's over D's (in r²SCAN), count the other saddle given too, while the barrier and the prefactor beside them are those of r²SCAN's highest alone. A height over it is from single points at both saddles, as the search left them, with spin tested only at a narrow gap. Relaxed HSE06 takes HSE06's."]}]}], "note_on_the_runs": "A run of rough relaxations has up to four, with the time of all and the steps of the longest.", "run_times": ["rough r²SCAN relaxations of a search, in our DFT code, 18 runs (174 atoms): 264 to 691 s each on 8 vCPUs (AMD EPYC).", "rough r²SCAN bands, with their saddles and descents, in our DFT code, 37 runs (174 atoms): 89 to 1,923 s each on 8 vCPUs (AMD EPYC).", "r²SCAN saddle search and single point, in our DFT code, 4 runs (174 atoms): 230 to 372 s each on 8 vCPUs (AMD EPYC, Intel Xeon).", "single points in HSE06, DD-PBE0, HISS, with the search for lower states, in our DFT code, 6 runs (174 atoms): 41 to 52 s each on one H100.", "HSE06 saddle search and single point, in our DFT code, 3 runs (174 atoms): 32 to 42 s each on one H100.", "r²SCAN relaxation and single point, in our DFT code, 3 runs (174 atoms): 163 to 523 s each on 8 vCPUs (AMD EPYC, Intel Xeon).", "HSE06 relaxation and single point, in our DFT code, 3 runs (174 atoms): 25 to 27 s each on one H100.", "the whole cell's rough r²SCAN force constants, by finite differences, in our DFT code, 5 runs (174 atoms): 204 to 256 s each on one H100.", "single point with r²SCAN, then the RPA, in our DFT code, 2 runs (174 atoms): 102 to 103 s each on one H100.", "single points in r²SCAN, HSE06, DD-PBE0, HISS, with the search for lower states, in our DFT code, 2 runs (174 atoms): 47 to 54 s each on one H100."]}